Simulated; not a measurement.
{"material": "F-43m CdTe(110) on C2/m Lu₂Si₂O₇(010)", "family": "junctions of semiconductors and insulators", "design": {"substrate": "Lu2Si2O7", "film": "CdTe", "fit": 1}, "method": "One abrupt interface between two stoichiometric slabs in vacuum, at 0 K, with the film strained to the substrate. Each crystal was relaxed beforehand in r²SCAN+rVV10 in VASP. The learned potential PET-MAD ranked its faces and endings, and with D3 chose the arrangement, and but for a ferromagnet set the film's thinning and inner displacements and each slab's far face, which DFT holds as they are. r²SCAN+rVV10 in our DFT code (PAW, 480 eV, dipole correction) relaxed up to 6 Å on each side of the interface, and the same atoms of each slab alone, for up to three pairs of endings. The values are those of the pair with the highest work of separation less what its two cuts cost in the potential. Band edges are those of the unstrained bulk crystals in HSE06, plus any spin–orbit shift from r²SCAN in VASP, lined up by the atoms' potentials in each slab's middle, and followed to the interface along any field there.", "check_against_measurements": {"summary": "The valence offsets were compared with published measurements on 103 pairs, whatever face was measured, and the conduction offsets on 40, many of them derived from measured gaps. They were 0.91 and 0.93 eV off (root mean square). Half of the valence offsets were within 0.38 eV, but 19 missed by over 1 eV, and the worst by 3.9 eV. Sorted afterwards, those with a face that is said to be made neutral by a partly filled plane, or with a warning of a field, did no better than predicting no change, and those with a gap of over 6 eV were about 1.2 eV off. The work and the dipole are unchecked. About a fifth of the library was added after this comparison: most of its magnets, ordered alloys and semimetals, every crystal of over 24 atoms, and those with Pr, Nd or a noble gas.", "properties": {"valence offset": {"bar": "missed, with a mean error in a change of 0.92 eV, against a bar of 0.35 and 1.76 for predicting no change", "least_change_taken_as_resolved": "0.95 eV"}, "conduction offset": {"bar": "missed, with a mean error in a change of 0.70 eV, against a bar of 0.35 and 1.42 for predicting no change", "least_change_taken_as_resolved": "0.95 eV"}}}, "known_limit": "Where our DFT code holds a lanthanide's 4f shell in the core, it uses pslibrary's PAW files with an added f projector. That projector was set by agreement with VASP, so a repeat in VASP isn't wholly independent. Our DFT code often warns that a k-mesh, which is shifted off Γ, lacks the crystal's symmetry. For 107 bulk crystals with that warning, the HSE06 gaps were within 0.1 eV of VASP's. Its effect on the slabs is untested.", "warnings": ["The 4f electrons of Lu are held in the core, as for a trivalent atom.", "Nothing tests whether the two crystals would react, or whether this interface could be grown. Other faces, endings or oxygen contents can give very different values."], "caution": "Some of these results are doubtful; see the notes after them.", "substrate": {"formula": "Lu2Si2O7", "space_group": "C2/m", "lattice_lengths_A": [6.701, 8.735, 4.699], "face": "(010)", "cells_in_the_ending": 1, "outer_planes_before_relaxing": "Lu, O₂ at 0.3 Å, Si₂O₃ at 1.7 Å", "hse06_gap_eV": 6.72, "spin_orbit_coupling_included": true, "bare_ionisation_energy_eV": 6.61, "bare_electron_affinity_eV": -0.12}, "film": {"formula": "CdTe", "space_group": "F-43m", "lattice_lengths_A": [6.527, 6.527, 6.527], "face": "(110)", "cells_in_the_ending": 1, "outer_planes_before_relaxing": "CdTe, CdTe at 2.3 Å", "hse06_gap_eV": 1.29, "spin_orbit_coupling_included": true, "bare_ionisation_energy_eV": 5.46, "bare_electron_affinity_eV": 4.17}, "fit": "3 cells of CdTe(110) on 3 of Lu₂Si₂O₇(010), with [1-10] along [001], in 92.4 Å² and 225 atoms; the film is strained by +2.5% and −0.3% in the plane and −0.7% along its normal", "values": {"valence_offset_eV": 2.97, "conduction_offset_eV": -2.46, "work_of_separation_J_per_m2": 0.66, "shortest_distance_across_A": 2.29, "interface_dipole_eV": 1.82, "alignment": "straddling (type I), with the lower conduction edge in CdTe and the higher valence edge in CdTe"}, "standard_errors": {}, "definitions": {"valence_offset_eV": "The film's valence edge less the substrate's.", "conduction_offset_eV": "The film's conduction edge less the substrate's.", "work_of_separation_J_per_m2": "The energy to part the interface into two relaxed slabs, with the film still strained.", "shortest_distance_across_A": "The shortest distance between an atom of the substrate and one of the film.", "interface_dipole_eV": "How far joining raises the film's levels against the substrate's, from where a common vacuum level puts them."}, "search": ["the learned potential PET-MAD, with D3's dispersion, relaxed 32 placings, and has a work of separation of 0.68 J/m² for this one", "Lu₂Si₂O₇ ends, before relaxing and in one cell of its face, in Lu, O₂ at 0.3 Å, Si₂O₃ at 1.7 Å", "CdTe ends, before relaxing and in one cell of its face, in CdTe, CdTe at 2.3 Å"], "other_endings": [], "bonding": "shortest distance across 2.29 Å (Cd–O, the film's atom first); contacts within 1.17 times their covalent radii and 0.7 Å of both atoms' shortest: Cd–O 6.5 per nm² at 2.29–2.41 Å, Te–Lu 3.2 per nm² at 2.97–3.10 Å", "structure": {"cell_A": [[4.699, 0.0, 0.0], [0.473, 19.655, 0.0], [0.0, 0.0, 56.0]], "symbols": "Lu O O Si Si O O O O O Lu Lu O O Si Si O O O O O Lu Lu O O Si Si O O O O O Lu Lu O O Si Si O O O O O Lu Lu O O Si Si O O O O O Lu Lu O O Si Si O O O O O Lu Lu O O Si Si O O O O O Lu Lu O O Si Si O O O O O Lu Lu O O Si Si O O O O O Lu Lu O O Si Si O O O O O Lu Lu O O Si Si O O O O O Lu Lu O O Si Si O O O O O Lu Lu O O Si Si O O O O O Lu Lu O O Si Si O O O O O Lu Lu O O Si Si O O O O O Lu Cd Te Cd Te Cd Te Cd Te Cd Te Cd Te Cd Te Cd Te Cd Te Cd Te Cd Te Cd Te Cd Te Cd Te Cd Te Cd Te Cd Te Cd Te Cd Te Cd Te Cd Te Cd Te Cd Te Cd Te Cd Te Cd Te Cd Te Cd Te Cd Te Cd Te", "substrate_atoms": 165, "positions_from_the_learned_potential_A": [[3.99, 3.27, 6.51], [0.82, 1.76, 6.52], [2.48, 4.79, 6.52], [1.69, 5.12, 7.88], [1.6, 1.43, 7.88], [2.82, 19.65, 7.9], [0.42, 4.08, 8.04], [2.88, 2.46, 8.05], [2.6, 5.02, 9.25], [0.69, 1.53, 9.25], [4.0, 3.28, 9.73], [5.17, 19.65, 10.63], [4.7, 4.84, 11.05], [3.29, 1.71, 11.05], [2.37, 1.82, 12.39], [0.92, 4.73, 12.39], [1.65, 3.28, 12.39], [1.17, 0.74, 12.39], [2.13, 5.81, 12.39], [3.3, 1.72, 13.73], [4.69, 4.83, 13.73], [0.0, 0.0, 14.07], [4.0, 3.28, 15.07], [0.69, 1.55, 15.42], [2.6, 5.0, 15.42], [1.67, 5.1, 16.75], [1.62, 1.45, 16.75], [2.35, 0.0, 16.75], [0.46, 4.02, 16.75], [2.83, 2.53, 16.75], [2.6, 5.0, 18.09], [0.69, 1.55, 18.09], [4.0, 3.28, 18.44], [0.0, 0.0, 19.44], [4.69, 4.83, 19.78], [3.3, 1.72, 19.78], [2.37, 1.82, 21.12], [0.92, 4.73, 21.12], [1.65, 3.28, 21.12], [1.17, 0.74, 21.12], [2.13, 5.81, 21.12], [3.29, 1.73, 22.47], [4.7, 4.82, 22.46], [0.01, 0.01, 22.84], [3.99, 3.27, 23.84], [0.68, 1.56, 24.25], [2.53, 4.95, 24.06], [1.76, 5.15, 25.49], [1.58, 1.45, 25.62], [2.31, 0.0, 25.5], [0.56, 4.02, 25.55], [2.84, 2.5, 25.63], [2.9, 5.14, 26.62], [0.67, 1.59, 26.97], [4.08, 3.39, 27.15], [2.58, 9.82, 6.51], [4.11, 8.32, 6.52], [1.07, 11.34, 6.52], [4.98, 11.67, 7.88], [0.2, 7.98, 7.88], [0.94, 6.55, 7.9], [3.71, 10.63, 8.04], [1.47, 9.02, 8.05], [1.2, 11.57, 9.25], [3.98, 8.08, 9.25], [2.59, 9.83, 9.73], [3.29, 6.55, 10.63], [3.29, 11.39, 11.05], [1.88, 8.26, 11.05], [0.96, 8.38, 12.39], [4.21, 11.28, 12.39], [4.94, 9.83, 12.39], [4.46, 7.29, 12.39], [0.72, 12.36, 12.39], [1.89, 8.27, 13.73], [3.28, 11.38, 13.73], [3.29, 6.55, 14.07], [2.59, 9.83, 15.07], [3.99, 8.11, 15.42], [1.19, 11.55, 15.42], [4.96, 11.65, 16.75], [0.21, 8.0, 16.75], [0.94, 6.55, 16.75], [3.75, 10.57, 16.75], [1.42, 9.09, 16.75], [1.19, 11.55, 18.09], [3.99, 8.11, 18.09], [2.59, 9.83, 18.44], [3.29, 6.55, 19.44], [3.28, 11.38, 19.78], [1.89, 8.27, 19.78], [0.96, 8.38, 21.12], [4.21, 11.28, 21.12], [0.24, 9.83, 21.12], [4.46, 7.29, 21.12], [0.72, 12.36, 21.12], [1.86, 8.26, 22.47], [3.28, 11.36, 22.47], [3.3, 6.55, 22.83], [2.52, 9.82, 23.81], [3.92, 8.09, 24.27], [1.13, 11.56, 24.17], [4.94, 11.69, 25.53], [4.86, 7.97, 25.6], [0.93, 6.55, 25.49], [3.72, 10.6, 25.5], [1.37, 9.06, 25.57], [1.16, 11.54, 26.85], [3.99, 8.14, 26.98], [2.61, 9.89, 27.1], [1.17, 16.37, 6.51], [2.7, 14.87, 6.52], [4.36, 17.89, 6.52], [3.57, 18.22, 7.88], [3.49, 14.53, 7.88], [4.23, 13.1, 7.9], [2.3, 17.19, 8.04], [4.76, 15.57, 8.05], [4.49, 18.12, 9.25], [2.57, 14.63, 9.25], [1.18, 16.38, 9.73], [1.88, 13.1, 10.63], [1.88, 17.94, 11.05], [0.47, 14.82, 11.05], [4.26, 14.93, 12.39], [2.8, 17.83, 12.39], [3.53, 16.38, 12.39], [3.05, 13.84, 12.39], [4.01, 18.91, 12.39], [0.48, 14.82, 13.73], [1.87, 17.93, 13.73], [1.88, 13.1, 14.07], [1.18, 16.38, 15.07], [2.58, 14.66, 15.42], [4.48, 18.1, 15.42], [3.55, 18.2, 16.75], [3.5, 14.56, 16.75], [4.23, 13.1, 16.75], [2.34, 17.12, 16.75], [4.71, 15.64, 16.75], [4.48, 18.1, 18.09], [2.58, 14.66, 18.09], [1.18, 16.38, 18.44], [1.88, 13.1, 19.44], [1.87, 17.93, 19.78], [0.48, 14.82, 19.78], [4.26, 14.93, 21.12], [2.8, 17.83, 21.12], [3.53, 16.38, 21.12], [3.05, 13.84, 21.12], [4.01, 18.91, 21.12], [0.46, 14.82, 22.48], [1.87, 17.91, 22.46], [1.89, 13.11, 22.84], [1.12, 16.38, 23.83], [2.52, 14.66, 24.27], [4.4, 18.08, 24.1], [3.56, 18.24, 25.49], [3.42, 14.55, 25.64], [4.16, 13.11, 25.55], [2.35, 17.14, 25.53], [4.67, 15.61, 25.61], [4.6, 18.15, 26.72], [2.51, 14.7, 26.99], [1.21, 16.49, 27.16], [2.29, 15.81, 48.71], [4.65, 14.53, 49.49], [4.75, 19.61, 47.09], [2.39, 18.0, 46.99], [2.31, 16.29, 44.73], [4.65, 14.68, 44.73], [4.58, 13.01, 42.44], [2.38, 17.95, 42.44], [2.31, 16.29, 40.15], [4.65, 14.68, 40.15], [4.74, 19.56, 37.86], [2.38, 17.95, 37.86], [2.31, 16.29, 35.57], [4.65, 14.68, 35.57], [4.74, 19.56, 33.28], [2.38, 17.95, 33.28], [2.66, 16.17, 31.11], [0.37, 14.61, 30.68], [4.51, 0.0, 28.42], [2.54, 18.21, 29.18], [2.14, 9.26, 48.71], [4.49, 7.98, 49.49], [4.6, 13.06, 47.09], [2.23, 11.44, 46.99], [2.16, 9.73, 44.73], [4.5, 8.13, 44.73], [4.43, 6.46, 42.44], [2.22, 11.4, 42.44], [2.16, 9.73, 40.15], [4.5, 8.13, 40.15], [4.58, 13.01, 37.86], [2.22, 11.4, 37.86], [2.16, 9.73, 35.57], [4.5, 8.13, 35.57], [4.58, 13.01, 33.28], [2.22, 11.4, 33.28], [1.86, 9.65, 31.07], [4.22, 8.02, 30.95], [1.63, 13.11, 28.44], [3.49, 11.38, 29.47], [1.98, 2.71, 48.71], [4.33, 1.43, 49.49], [4.44, 6.51, 47.09], [2.08, 4.89, 46.99], [2.0, 3.18, 44.73], [4.34, 1.58, 44.73], [4.74, 19.56, 42.44], [2.07, 4.85, 42.44], [2.0, 3.18, 40.15], [4.34, 1.58, 40.15], [4.43, 6.46, 37.86], [2.07, 4.85, 37.86], [2.0, 3.18, 35.57], [4.34, 1.58, 35.57], [4.43, 6.46, 33.28], [2.07, 4.85, 33.28], [1.65, 3.03, 31.24], [4.04, 1.54, 30.87], [3.54, 6.49, 28.52], [1.18, 4.87, 29.14]], "relaxed_positions_A": [[3.99, 3.27, 6.51], [0.82, 1.76, 6.52], [2.48, 4.79, 6.52], [1.69, 5.12, 7.88], [1.6, 1.43, 7.88], [2.82, 19.65, 7.9], [0.42, 4.08, 8.04], [2.88, 2.46, 8.05], [2.6, 5.02, 9.25], [0.69, 1.53, 9.25], [4.0, 3.28, 9.73], [5.17, 19.65, 10.63], [4.7, 4.84, 11.05], [3.29, 1.71, 11.05], [2.37, 1.82, 12.39], [0.92, 4.73, 12.39], [1.65, 3.28, 12.39], [1.17, 0.74, 12.39], [2.13, 5.81, 12.39], [3.3, 1.72, 13.73], [4.69, 4.83, 13.73], [0.0, 0.0, 14.07], [4.0, 3.28, 15.07], [0.69, 1.55, 15.42], [2.6, 5.0, 15.42], [1.67, 5.1, 16.75], [1.62, 1.45, 16.75], [2.35, 0.0, 16.75], [0.46, 4.02, 16.75], [2.83, 2.53, 16.75], [2.6, 5.0, 18.09], [0.69, 1.55, 18.09], [4.0, 3.28, 18.44], [0.0, 0.0, 19.44], [4.69, 4.83, 19.78], [3.3, 1.72, 19.78], [2.37, 1.82, 21.12], [0.92, 4.73, 21.12], [1.65, 3.28, 21.12], [1.17, 0.74, 21.12], [2.13, 5.81, 21.12], [3.3, 1.73, 22.46], [4.68, 4.82, 22.46], [0.01, 0.01, 22.81], [3.99, 3.27, 23.81], [0.68, 1.56, 24.2], [2.54, 4.95, 24.03], [1.75, 5.14, 25.44], [1.59, 1.44, 25.56], [2.32, -0.0, 25.46], [0.55, 4.02, 25.5], [2.85, 2.5, 25.57], [2.89, 5.09, 26.59], [0.66, 1.6, 26.9], [4.08, 3.38, 27.09], [2.58, 9.82, 6.51], [4.11, 8.32, 6.52], [1.07, 11.34, 6.52], [4.98, 11.67, 7.88], [0.2, 7.98, 7.88], [0.94, 6.55, 7.9], [3.71, 10.63, 8.04], [1.47, 9.02, 8.05], [1.2, 11.57, 9.25], [3.98, 8.08, 9.25], [2.59, 9.83, 9.73], [3.29, 6.55, 10.63], [3.29, 11.39, 11.05], [1.88, 8.26, 11.05], [0.96, 8.38, 12.39], [4.21, 11.28, 12.39], [4.94, 9.83, 12.39], [4.46, 7.29, 12.39], [0.72, 12.36, 12.39], [1.89, 8.27, 13.73], [3.28, 11.38, 13.73], [3.29, 6.55, 14.07], [2.59, 9.83, 15.07], [3.99, 8.11, 15.42], [1.19, 11.55, 15.42], [4.96, 11.65, 16.75], [0.21, 8.0, 16.75], [0.94, 6.55, 16.75], [3.75, 10.57, 16.75], [1.42, 9.09, 16.75], [1.19, 11.55, 18.09], [3.99, 8.11, 18.09], [2.59, 9.83, 18.44], [3.29, 6.55, 19.44], [3.28, 11.38, 19.78], [1.89, 8.27, 19.78], [0.96, 8.38, 21.12], [4.21, 11.28, 21.12], [0.24, 9.83, 21.12], [4.46, 7.29, 21.12], [0.72, 12.36, 21.12], [1.88, 8.26, 22.46], [3.27, 11.37, 22.46], [3.3, 6.54, 22.8], [2.53, 9.82, 23.79], [3.92, 8.09, 24.21], [1.14, 11.55, 24.13], [4.93, 11.68, 25.48], [4.86, 7.96, 25.55], [0.93, 6.54, 25.46], [3.71, 10.59, 25.46], [1.38, 9.06, 25.51], [1.17, 11.52, 26.79], [3.98, 8.15, 26.92], [2.6, 9.88, 27.05], [1.17, 16.37, 6.51], [2.7, 14.87, 6.52], [4.36, 17.89, 6.52], [3.57, 18.22, 7.88], [3.49, 14.53, 7.88], [4.23, 13.1, 7.9], [2.3, 17.19, 8.04], [4.76, 15.57, 8.05], [4.49, 18.12, 9.25], [2.57, 14.63, 9.25], [1.18, 16.38, 9.73], [1.88, 13.1, 10.63], [1.88, 17.94, 11.05], [0.47, 14.82, 11.05], [4.26, 14.93, 12.39], [2.8, 17.83, 12.39], [3.53, 16.38, 12.39], [3.05, 13.84, 12.39], [4.01, 18.91, 12.39], [0.48, 14.82, 13.73], [1.87, 17.93, 13.73], [1.88, 13.1, 14.07], [1.18, 16.38, 15.07], [2.58, 14.66, 15.42], [4.48, 18.1, 15.42], [3.55, 18.2, 16.75], [3.5, 14.56, 16.75], [4.23, 13.1, 16.75], [2.34, 17.12, 16.75], [4.71, 15.64, 16.75], [4.48, 18.1, 18.09], [2.58, 14.66, 18.09], [1.18, 16.38, 18.44], [1.88, 13.1, 19.44], [1.87, 17.93, 19.78], [0.48, 14.82, 19.78], [4.26, 14.93, 21.12], [2.8, 17.83, 21.12], [3.53, 16.38, 21.12], [3.05, 13.84, 21.12], [4.01, 18.91, 21.12], [0.48, 14.81, 22.46], [1.86, 17.92, 22.45], [1.89, 13.11, 22.81], [1.13, 16.37, 23.8], [2.52, 14.66, 24.21], [4.41, 18.07, 24.06], [3.56, 18.23, 25.45], [3.43, 14.55, 25.57], [4.16, 13.1, 25.51], [2.35, 17.13, 25.48], [4.68, 15.6, 25.55], [4.61, 18.12, 26.66], [2.51, 14.72, 26.92], [1.2, 16.47, 27.09], [2.3, 15.85, 48.67], [4.65, 14.57, 49.45], [4.76, 19.65, 47.06], [2.39, 18.04, 46.95], [2.31, 16.33, 44.7], [4.66, 14.72, 44.7], [4.59, 13.05, 42.41], [2.38, 18.0, 42.41], [2.31, 16.33, 40.12], [4.66, 14.72, 40.12], [4.74, 19.6, 37.83], [2.38, 18.0, 37.83], [2.31, 16.33, 35.54], [4.66, 14.72, 35.54], [4.74, 19.6, 33.25], [2.38, 18.0, 33.25], [2.71, 16.21, 31.08], [0.4, 14.66, 30.66], [4.51, -0.01, 28.36], [2.55, 18.22, 29.14], [2.14, 9.3, 48.67], [4.49, 8.02, 49.45], [4.6, 13.1, 47.06], [2.24, 11.49, 46.95], [2.16, 9.78, 44.7], [4.5, 8.17, 44.7], [4.43, 6.5, 42.41], [2.23, 11.44, 42.41], [2.16, 9.78, 40.12], [4.5, 8.17, 40.12], [4.59, 13.05, 37.83], [2.23, 11.44, 37.83], [2.16, 9.78, 35.54], [4.5, 8.17, 35.54], [4.59, 13.05, 33.25], [2.23, 11.44, 33.25], [1.88, 9.69, 31.04], [4.24, 8.06, 30.91], [1.6, 13.11, 28.38], [3.5, 11.43, 29.42], [1.98, 2.75, 48.67], [4.33, 1.47, 49.45], [4.44, 6.55, 47.06], [2.08, 4.93, 46.95], [2.0, 3.22, 44.7], [4.34, 1.62, 44.7], [4.74, 19.6, 42.41], [2.07, 4.89, 42.41], [2.0, 3.22, 40.12], [4.34, 1.62, 40.12], [4.43, 6.5, 37.83], [2.07, 4.89, 37.83], [2.0, 3.22, 35.54], [4.34, 1.62, 35.54], [4.43, 6.5, 33.25], [2.07, 4.89, 33.25], [1.71, 3.08, 31.17], [4.08, 1.57, 30.83], [3.5, 6.49, 28.45], [1.14, 4.93, 29.11]], "largest_force_eV_per_A": 0.04}, "notes_on_the_results": {"warnings": ["The interface has rearranged, moving an atom of Cd in CdTe by 1.7 Å. The work includes that, and another search could end elsewhere."]}, "run_times": ["structure search with the learned potential PET-MAD and D3 (225 atoms): 833 s on 16 vCPUs (AMD EPYC).", "r²SCAN+rVV10 potentials and edges of a bulk crystal in our DFT code (11 atoms): 4 s on 16 vCPUs (AMD EPYC).", "HSE06 band edges of a bulk crystal in our DFT code (11 atoms): 17 s on 16 vCPUs (AMD EPYC).", "r²SCAN+rVV10 potentials and edges of a bulk crystal in our DFT code (2 atoms): 4 s on 16 vCPUs (AMD EPYC).", "HSE06 band edges of a bulk crystal in our DFT code (2 atoms): 9 s on 16 vCPUs (AMD EPYC).", "r²SCAN+rVV10 relaxation of a slab in our DFT code (225 atoms): 1,625 s on 60 vCPUs (AMD EPYC).", "r²SCAN+rVV10 single point of a slab in our DFT code (225 atoms): 1,203 s on 60 vCPUs (AMD EPYC).", "r²SCAN+rVV10 relaxation of a slab in our DFT code (165 atoms): 981 s on 16 vCPUs (AMD EPYC).", "r²SCAN+rVV10 single point of a slab in our DFT code (165 atoms): 388 s on 16 vCPUs (AMD EPYC).", "r²SCAN+rVV10 relaxation of a slab in our DFT code (60 atoms): 41 s on 16 vCPUs (AMD EPYC).", "r²SCAN+rVV10 single point of a slab in our DFT code (60 atoms): 92 s on 16 vCPUs (Intel Xeon)."]}